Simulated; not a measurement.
{"formula": "Ta4WSe10", "space_group": "Cm", "property": "magnetic ground state among collinear orders", "method": {"name": "r²SCAN+rVV10", "program": "dft", "known_error": "On metals with no moment on V to Ni or in an f shell in our tests, it told rightly whether a magnet has a net moment or is an antiferromagnet in 4 of 7, gave moments to 7 of 18 that have no magnetic order, and made weak magnets' moments several times too large. Its competing phases and elements may have used any of our builds. Put on one zero, their energies agreed within 0.13 meV per atom in nine of ten, but about one magnetic run in fifty ended in another state."}, "notes": ["The moments are spins alone, and a site's is that within a sphere whose radius is about 0.4 of its atom's shortest bond.", "A label such as Ta1 counts that element's sites, in the structure's order.", "The values with spin–orbit coupling rest on a further run, with no atom moved and the spins started along c. All the others leave it out.", "The polarisation is averaged over about 0.1 eV.", "The magnetic orders were compared without spin–orbit coupling, which is strong on Ta, and can change which is lowest.", "r²SCAN+rVV10 can give a metal moments that are too large, or that the real one lacks, and can choose the wrong order."], "caution": "Some of these results are doubtful; see the notes after them.", "values": {"magnetic_order": "ferromagnetic", "kind_of_order_is_decided_in_this_method": false, "net_moment_μB_per_formula_unit": 1.84, "magnetisation_T": 0.065, "site_moments_μB": {"Ta1": 0.24, "Ta3": 0.41, "Ta4": 0.26}, "spin_polarisation_at_fermi_level_percent": 18, "with_spin_orbit": {"sizes_of_spin_moments_μB": {"Ta": {"from": 0.02, "to": 0.38}}, "net_spin_moment_μB_per_formula_unit": 1.66}, "without_it_on_the_same_k_points": {"sizes_of_spin_moments_μB": {"Ta": {"from": 0.02, "to": 0.41}}, "net_spin_moment_μB_per_formula_unit": 1.82}, "list_of_orders": [{"order": "parallel spins", "energy_meV_per_magnetic_atom": 0}, {"order": "spins opposed in none of the Ta1–Ta4 pairs at 6.04 Å, all at 6.73 Å and all at 6.77 Å", "energy_meV_per_magnetic_atom": 1.2}, {"order": "spins opposed in none of the Ta1–Ta4 pairs at 6.04 Å, all at 6.73 Å and none at 6.77 Å", "energy_meV_per_magnetic_atom": 2.1}, {"order": "spins opposed in none of the Ta1–Ta4 pairs at 6.04 Å, none at 6.73 Å and all at 6.77 Å", "energy_meV_per_magnetic_atom": 2.4}]}, "structure": {"cell": {"a": 18.923, "b": 3.423, "c": 10.227, "beta": 97.46}, "sites": [["Ta", "2a", 0, 0, 0], ["Ta", "2a", 0.1912, 0, 0.6185], ["Ta", "2a", 0.3978, 0, 0.2054], ["Ta", "2a", 0.7967, 0, 0.4088], ["W", "2a", 0.5978, 0, 0.8043], ["Se", "2a", 0.0581, 0, 0.623], ["Se", "2a", 0.1974, 0, 0.8665], ["Se", "2a", 0.2617, 0, 0.2209], ["Se", "2a", 0.3994, 0, 0.4601], ["Se", "2a", 0.4632, 0, 0.8158], ["Se", "2a", 0.6007, 0, 0.0556], ["Se", "2a", 0.6618, 0, 0.4254], ["Se", "2a", 0.7964, 0, 0.6604], ["Se", "2a", 0.8632, 0, 0.0173], ["Se", "2a", 1.0004, 0, 0.2559]], "relaxed_in": "r²SCAN+rVV10", "starting_structure": "a guess, made by putting other elements into another crystal's structure, and relaxing or resizing it with learned potentials"}, "ground_state": {"method": "r²SCAN+rVV10", "program": "dft", "energy_above_hull_meV_per_atom": 1}, "notes_on_the_results": {"notes": ["By their coarse meshes of k-points, the list's energies can be several meV off.", "The magnetic order is undecided, since the lowest states are too close to rank with confidence. One of them has opposed spins and no net moment, and the values are for another.", "This is the lowest state found from 21 collinear starts. The list's distances and energies, per magnetic atom, are from rougher runs with fewer k-points, on the structure relaxed from parallel spins. With the two compared states relaxed and with the full k-points, the best other state lies 1.6 meV per magnetic atom higher. The list leaves out further states, from +6.4 up. The atoms that count as magnetic here are 3/4 of the Ta.", "It isn't a half-metal: the minority spin has a gap of 0.05 eV, but the Fermi level lies 0.14 eV above it.", "Spin–orbit coupling takes the ground state's density of states at the Fermi level from 0.20 to 0.24 per eV per atom."]}}